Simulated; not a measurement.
{"formula": "Sr4GaRuO8", "space_group": "Cmmm", "property": "magnetic ground state among collinear orders", "method": {"name": "r²SCAN", "program": "dft", "known_error": "On insulators without a U in our tests, it told rightly whether a magnet has a net moment or is an antiferromagnet in 124 of 135, missed measured ordered moments by 0.4 μB on average, and gave an order to 9 of 22 that really have none. Its competing phases and elements may have used one too. Put on one zero, their energies agreed within 0.13 meV per atom in nine of ten, but about one magnetic run in fifty ended in another state."}, "notes": ["The moments are spins alone, and a site's is that within a sphere whose radius is about 0.4 of its atom's shortest bond. That holds only a third to three quarters of a 4d or 5d ion's spin.", "A label such as O2 counts that element's sites, in the structure's order."], "caution": "Some of these results are doubtful; see the notes after them.", "structure": {"cell": {"a": 5.528, "b": 12.47, "c": 5.527}, "sites": [["Sr", "4i", 0, 0.3541, 0], ["Sr", "4j", 0, 0.1432, 0.5], ["Ga", "2a", 0, 0, 0], ["Ru", "2c", 0.5, 0, 0.5], ["O", "4i", 0, 0.1575, 0], ["O", "4j", 0, 0.3404, 0.5], ["O", "8o", 0.2532, 0, 0.254]], "relaxed_in": "r²SCAN", "starting_structure": "a guess, made by putting other elements into another crystal's structure, and relaxing or resizing it with learned potentials"}, "values": {"magnetic_order": "antiferromagnetic", "kind_of_order_is_decided_in_this_method": true, "net_moment_μB_per_formula_unit": 0.0, "site_moments_μB": {"Ru": [1.52, -1.52], "O2": [0.09, -0.09], "O3": [0.13, -0.13]}, "list_of_orders": [{"order": "the ground state's order (spins opposed in all of the Ru–Ru pairs at 5.53 Å and half at 6.82 Å)", "energy_meV_per_magnetic_atom": -22}, {"order": "spins opposed in half of the Ru–Ru pairs at 5.53 Å and half at 6.82 Å", "energy_meV_per_magnetic_atom": -13.4}, {"order": "spins opposed in half of the Ru–Ru pairs at 5.53 Å and all at 6.82 Å", "energy_meV_per_magnetic_atom": -13.4}, {"order": "spins opposed in half of the Ru–Ru pairs at 5.53 Å and none at 6.82 Å", "energy_meV_per_magnetic_atom": -12.9}, {"order": "parallel spins", "energy_meV_per_magnetic_atom": 0}]}, "ground_state": {"method": "r²SCAN", "program": "dft", "energy_above_hull_meV_per_atom": 0}, "notes_on_the_results": {"notes": ["By their coarse meshes of k-points, the list's energies can be several meV off.", "Spins are opposed in all of the Ru–Ru pairs at 5.53 Å and in half at 6.82 Å. The spins form alternating (111) layers, 3.7 Å apart.", "This is the lowest state found from seven collinear starts. The list's distances and energies, per Ru, are from rougher runs with fewer k-points, on the structure relaxed from parallel spins. With the full k-points, and relaxed only where that promised a gain, this state lies 22 meV per Ru below parallel spins. Relaxing this order promised next to no gain, so its structure is the one to which the parallel start relaxed. The list leaves out further states, from −0.8 up.", "Without a U, the gap in r²SCAN of a compound with moments on an open d shell can be several times too narrow.", "The ground state leaves out spin–orbit coupling, which is strong on Ru, and can change or remove the moments, and with them the order and any gap."]}}